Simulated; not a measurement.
{"formula": "Ca2NbN3", "space_group": "C2/c", "property": "lattice thermal conductivity", "of": {"temperature_K": 300}, "method": {"name": "harmonic phonons by finite displacements in r²SCAN", "program": "Our DFT code for the forces and phonopy 4.13 for the interpolation, with our own scripts for the force constants and sums", "known_error": "In our tests of r²SCAN, 11 of 136 crystals with a measured structure had an imaginary mode, and in 7 crystals whose lowest mode was at 20i to 73i cm⁻¹, VASP's lay within 9 cm⁻¹ of it."}, "notes": ["Wavevectors q are in the reciprocal axes of the conventional cell.", "The remaining notes are on the crystal's structure and ground state.", "The gap in r²SCAN is typically 20 to 30% too narrow, by our tests."], "caution": "The crystal's structure or ground state is in some doubt; see the notes after the results.", "structure": {"cell": {"a": 10.343, "b": 6.724, "c": 5.949, "beta": 116.94}, "sites": [["Ca", "8f", 0.1672, 0.0837, 0.0798], ["Nb", "4e", 0, 0.4195, 0.25], ["N", "4e", 0, 0.1332, 0.25], ["N", "8f", 0.1416, 0.4385, 0.0617]], "relaxed_in": "r²SCAN", "starting_structure": "a guess, made by putting other elements into another crystal's structure, and relaxing or resizing it with learned potentials"}, "values": {"conductivity_W_per_m_K": null}, "ground_state": {"method": "r²SCAN", "program": "our DFT code", "energy_above_hull_meV_per_atom": 17, "magnetic_order": "none"}, "notes_on_the_results": {"notes": ["No conductivity was calculated, since the Boltzmann equation needs every phonon to be real.", "There are imaginary modes at 2 of the 6 wavevectors that were calculated. The lowest calculated mode is 29i cm⁻¹ at the zone-boundary point q = (1, 0, 0). It has 45% of its kinetic energy on Nb, 38% on Ca and 17% on N. So the crystal would distort at 0 K, unless zero-point motion prevents it. Heat can make such a structure stable, which harmonic phonons can't show.", "The remaining notes are on the crystal's structure and ground state.", "The crystal lies 17 meV per atom above another structure of this formula, one from our own calculations in space group Cc."]}, "run_times": {"this_property": ["Our DFT code, r²SCAN single point (12 atoms, 192 k-points): 26 s on 4 vCPUs (AMD EPYC).", "Our DFT code, r²SCAN single point, 84 runs: from 7 s (12 atoms, 192 k-points) to 25 s (24 atoms, 96 k-points) on 16 vCPUs (AMD EPYC), summing to 24 min.", "Our DFT code, r²SCAN DFPT permittivity and Born charges with their ground state (12 atoms, 80 k-points, further k-points of its own for the field's response): 13 s on 16 vCPUs (AMD EPYC).", "phonopy, phonon spectrum and thermal properties from given force constants (12 atoms): 5 s on 4 vCPUs (AMD EPYC).", "phonopy, phonon density of states from given force constants (12 atoms): 2 s on 4 vCPUs (AMD EPYC).", "Together these used 6.5 vCPU-hours."]}}